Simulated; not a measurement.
{"series": "Adsorbed atoms at the A step (close-packed, with a square microfacet) on Cu(111)", "what_changes": "the guest", "about": "These values are gathered from the members' own records, and the series may have further members that aren't given here. A pair of members is compared in the methods that have both. The methods disagree on it if two put it in opposite orders, each by more than any stated margin, and it's otherwise too close to tell if one is within that margin. Signs are counted likewise. A percentage is null where the mean size is within the margin. Agreement between methods doesn't show that they're right.", "quantities": [{"quantity": "the binding to the step, in eV", "methods_and_checks": [{"for": ["B", "Br", "Cl", "F", "I", "N", "O", "P", "S", "Se", "Si"], "about": "Single points in VASP on PBEsol's structures, each stretched to the method's own bulk lattice, at 0 K and with no reconstruction. The method missed our check of whether guests gather at steps: r²SCAN+rVV10 matched 27 of 29 observations on our usual k-mesh, but so does always guessing steps. The cell's size is the largest numerical error that we found. In PBEsol tests of guests on Cu, Mo and Ru, terraces about 1.5 times as wide moved the binding by 0.01 to 0.12 eV, which is 5 to 40% of those over 0.1 eV."}, {"for": ["H"], "about": "Single points in VASP on PBEsol's structures, each stretched to the method's own bulk lattice, at 0 K and with no reconstruction. The k-mesh is about 1.4 times as dense each way as our usual one. The method missed our check of whether guests gather at steps: r²SCAN+rVV10 matched 27 of 29 observations on our usual k-mesh, but so does always guessing steps. The cell's size is the largest numerical error that we found. In PBEsol tests of guests on Cu, Mo and Ru, terraces about 1.5 times as wide moved the binding by 0.01 to 0.12 eV, which is 5 to 40% of those over 0.1 eV."}], "members": [{"member": "B", "r²SCAN+rVV10": 1.13, "PBEsol": 1.17, "RPBE": 1.03}, {"member": "Br", "r²SCAN+rVV10": 0.26, "PBEsol": 0.27, "RPBE": 0.33}, {"member": "Cl", "r²SCAN+rVV10": 0.31, "PBEsol": 0.31, "RPBE": 0.38}, {"member": "F", "r²SCAN+rVV10": 0.36, "PBEsol": 0.39, "RPBE": 0.4}, {"member": "H", "r²SCAN+rVV10": 0.06, "PBEsol": 0.05, "RPBE": 0.04}, {"member": "I", "r²SCAN+rVV10": 0.22, "PBEsol": 0.23, "RPBE": 0.25}, {"member": "N", "r²SCAN+rVV10": 0.71, "PBEsol": 0.69, "RPBE": 0.51}, {"member": "O", "r²SCAN+rVV10": 0.22, "PBEsol": 0.21, "RPBE": 0.2}, {"member": "P", "r²SCAN+rVV10": 0.95, "PBEsol": 0.96, "RPBE": 0.78}, {"member": "S", "r²SCAN+rVV10": 0.49, "PBEsol": 0.5, "RPBE": 0.32}, {"member": "Se", "r²SCAN+rVV10": 0.52, "PBEsol": 0.54, "RPBE": 0.37}, {"member": "Si", "r²SCAN+rVV10": 1.05, "PBEsol": 1.05, "RPBE": 0.89}], "agreement": {"margin": 0.05, "all methods": {"on_each_member's_sign": {"agree": 11, "disagree": 0, "too_close_to_tell": 1}, "on_each_pair's_order": {"agree": 54, "disagree": 2, "too_close_to_tell": 10}}, "PBEsol against r²SCAN+rVV10": {"on_each_member's_sign": {"agree": 11, "disagree": 0, "too_close_to_tell": 1}, "on_each_pair's_order": {"agree": 60, "disagree": 0, "too_close_to_tell": 6}, "mean_difference": 0.0075, "mean_absolute_difference_as_percent_of_the_mean_size": 2.7, "mean_absolute_difference_in_changes_between_members_as_percent_of_their_mean_size": 4.8}, "RPBE against r²SCAN+rVV10": {"on_each_member's_sign": {"agree": 11, "disagree": 0, "too_close_to_tell": 1}, "on_each_pair's_order": {"agree": 54, "disagree": 2, "too_close_to_tell": 10}, "mean_difference": -0.065, "mean_absolute_difference_as_percent_of_the_mean_size": 19.1, "mean_absolute_difference_in_changes_between_members_as_percent_of_their_mean_size": 29.3}}}]}